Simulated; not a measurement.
{"material": "amorphous Si₇₀La₃₀ oxide", "family": "silicate, aluminate and oxynitride glasses", "design": {"Al": 0, "Mg": 0, "Sr": 0, "La": 30, "Y": 0, "Sc": 0, "Ta": 0, "Ti": 0, "nitrogen": 0}, "nominal_atomic_percent": {"Si": 24.56, "La": 10.53, "O": 64.91}, "method": "One small cell of this glass, which a learned potential quenched from the melt. r²SCAN in the DFT code relaxed the atoms without spin, in a cell whose volume the potential had set, and HSE06 was run on the result. A gap lies between a cell's highest filled and lowest empty levels at Γ, so tail and defect states count. The formation energy is from the elements' crystals and O₂ and N₂ molecules, with no correction. The quench is many orders of magnitude faster than any real melt's, and the glass has no hydrogen or pores, so a deposited film may be denser or lighter. This composition may crystallise or unmix when it is really melted.", "check_against_measurements": "None of these values has been checked against measurements.", "atoms_in_the_cell": {"La": 8, "O": 50, "Si": 19}, "shows_crystalline_order": false, "formation_energy_ev_per_atom": -3.172, "r2scan_gap_ev": 4.94, "hse06_gap_ev": 6.135, "relaxation": {"converged": true, "steps": 6, "energy_change_ev": -0.119, "largest_force_left_ev_per_angstrom": 0.035}, "structure_from_the_learned_potential": {"cubic_cell_side_angstrom": 10.491, "positions_angstrom": {"La": [[4.641, 1.107, 3.668], [6.287, 1.593, 7.163], [3.554, 5.543, 3.009], [1.616, 5.597, 10.17], [8.951, 8.725, 4.44], [10.273, 2.726, 8.137], [1.519, 9.259, 2.689], [7.69, 5.178, 5.026]], "O": [[6.413, 3.956, 6.57], [6.754, 6.469, 8.466], [3.881, 9.602, 2.278], [2.708, 7.368, 4.133], [4.557, 2.522, 5.606], [7.608, 8.999, 8.2], [9.693, 3.611, 5.863], [5.293, 2.572, 8.817], [10.221, 9.611, 8.225], [1.679, 4.495, 5.239], [2.202, 0.815, 3.647], [9.966, 5.202, 3.903], [0.522, 2.837, 3.573], [8.049, 0.823, 0.916], [1.561, 1.851, 1.308], [10.421, 7.526, 2.732], [6.805, 1.696, 3.143], [7.986, 4.543, 9.76], [4.571, 8.858, 10.306], [7.187, 6.664, 0.522], [3.804, 4.89, 6.696], [4.304, 10.198, 8.101], [1.562, 1.841, 9.115], [10.38, 3.798, 10.214], [8.326, 3.303, 1.584], [1.453, 4.567, 7.949], [5.426, 8.064, 6.96], [5.871, 2.544, 0.899], [3.376, 3.359, 0.016], [5.395, 4.902, 10.209], [0.426, 7.38, 9.622], [3.036, 7.262, 1.24], [9.456, 5.593, 1.285], [0.706, 8.711, 5.055], [5.464, 7.554, 2.1], [3.196, 3.115, 2.992], [1.372, 5.297, 2.077], [8.442, 1.098, 8.277], [1.845, 6.736, 6.586], [10.155, 9.629, 0.355], [9.748, 10.267, 2.797], [7.638, 6.806, 3.285], [5.268, 10.366, 5.674], [3.044, 8.99, 6.205], [2.047, 9.41, 9.524], [7.837, 7.208, 6.185], [3.596, 0.799, 10.421], [7.837, 8.875, 1.734], [8.602, 10.238, 6.114], [5.296, 4.924, 4.494]], "Si": [[9.049, 4.245, 0.488], [8.951, 10.053, 1.415], [7.092, 7.432, 1.918], [4.513, 9.37, 6.677], [6.795, 5.66, 9.835], [2.197, 5.156, 6.663], [7.259, 2.064, 1.656], [0.234, 3.948, 4.687], [0.455, 8.971, 9.534], [10.453, 5.955, 2.5], [2.04, 7.937, 5.499], [5.027, 3.295, 10.199], [1.862, 2.206, 2.891], [2.451, 1.963, 10.425], [6.937, 7.7, 7.446], [4.245, 8.343, 1.341], [4.939, 4.066, 5.847], [3.592, 9.929, 9.548], [8.753, 10.088, 7.699]]}}, "structure_relaxed_by_dft": {"cubic_cell_side_angstrom": 10.491, "positions_angstrom": {"La": [[4.593, 1.061, 3.732], [6.311, 1.585, 7.17], [3.562, 5.514, 2.993], [1.622, 5.653, 10.148], [8.947, 8.743, 4.421], [10.315, 2.722, 8.145], [1.516, 9.243, 2.675], [7.683, 5.184, 5.001]], "O": [[6.453, 3.968, 6.578], [6.789, 6.437, 8.435], [3.861, 9.576, 2.285], [2.684, 7.298, 4.132], [4.6, 2.511, 5.634], [7.622, 9.0, 8.197], [9.691, 3.628, 5.877], [5.286, 2.567, 8.83], [10.241, 9.596, 8.168], [1.693, 4.487, 5.281], [2.175, 0.818, 3.619], [10.003, 5.261, 3.946], [0.531, 2.878, 3.589], [8.017, 0.818, 0.879], [1.56, 1.91, 1.309], [10.406, 7.535, 2.683], [6.775, 1.644, 3.131], [7.97, 4.51, 9.798], [4.534, 8.864, 10.298], [7.212, 6.679, 0.487], [3.834, 4.883, 6.693], [4.231, 10.195, 8.099], [1.596, 1.848, 9.121], [10.379, 3.811, 10.221], [8.339, 3.265, 1.611], [1.496, 4.57, 7.978], [5.405, 8.058, 7.028], [5.889, 2.587, 0.901], [3.399, 3.372, 0.049], [5.397, 4.916, 10.179], [0.384, 7.392, 9.623], [3.028, 7.249, 1.217], [9.419, 5.569, 1.332], [0.705, 8.67, 5.066], [5.458, 7.546, 2.05], [3.206, 3.111, 3.022], [1.369, 5.304, 2.058], [8.489, 1.104, 8.256], [1.903, 6.743, 6.634], [10.101, 9.645, 0.305], [9.732, 10.288, 2.76], [7.611, 6.801, 3.259], [5.326, 10.356, 5.735], [3.076, 9.003, 6.101], [2.012, 9.413, 9.56], [7.803, 7.233, 6.157], [3.574, 0.798, 10.451], [7.817, 8.888, 1.736], [8.565, 10.223, 6.099], [5.312, 4.895, 4.495]], "Si": [[9.047, 4.229, 0.52], [8.929, 10.061, 1.387], [7.086, 7.442, 1.89], [4.509, 9.364, 6.696], [6.809, 5.654, 9.821], [2.234, 5.153, 6.685], [7.247, 2.042, 1.663], [0.245, 3.985, 4.716], [0.421, 8.98, 9.514], [10.459, 5.964, 2.508], [2.05, 7.9, 5.494], [5.035, 3.3, 10.197], [1.855, 2.229, 2.898], [2.458, 1.991, 10.442], [6.941, 7.708, 7.446], [4.228, 8.34, 1.326], [4.976, 4.057, 5.861], [3.555, 9.94, 9.56], [8.763, 10.092, 7.68]]}}, "run_times": ["a learned potential's quench at 7 K/ps in LAMMPS, 4 melts to a run, 4 runs (399 atoms): 3,820 to 3,888 s each on 4 vCPUs (AMD EPYC).", "a learned potential's quench of 6 small cells in LAMMPS (80 atoms): 193 s on 4 vCPUs (AMD EPYC).", "r²SCAN relaxation, 6 runs (77 to 80 atoms): 24 to 106 s each on 16 vCPUs (AMD EPYC, Intel Xeon).", "r²SCAN single point, 6 runs (77 to 80 atoms): 8 to 18 s each on 16 vCPUs (AMD EPYC, Intel Xeon).", "HSE06 single point, 6 runs (77 to 80 atoms): 41 to 171 s each on 16 vCPUs (AMD EPYC, Intel Xeon)."]}